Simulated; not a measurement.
{"formula": "Sr8RuIr3O16", "space_group": "I-4", "property": "orbital make-up of the electronic states", "method": {"name": "r²SCAN, with Löwdin's projections of the states", "program": "our DFT code", "known_error": "In our tests on 61 crystals, our DFT code and VASP agreed within 0.05 eV on a centre and 1 point on a share nine times in ten, but another choice of orbitals often changes a share by 10 to 60% of itself, and typically moves a centre by 0.1 eV, or by 0.3 for an early metal's d and 0.7 for a metal's p."}, "notes": ["Our DFT code projects the states on free atoms' orbitals, made orthogonal by Löwdin's method, and our own script averages over energy, so counts and shares are approximate.", "A shell's centre is the mean energy of the middle 80% of its filled states, over all its element's atoms, and its marks are the means around their 10% and 90% points. Its count includes its share of the bonds, so a formally empty shell has one too.", "What a shell has below the lowest energy that is counted, as in the 2s bands of N, O and F, is left out, so its count can be short.", "Energies are from the Fermi level, and states are counted down to −12 eV. A shell may have gaps between its marks, so its centre is a mean and needn't be a level. Weight in a distant band can pull a mark far out, and the centre too.", "Densities of states are of both spins, and are converged to about 5%, except beside narrow peaks and in dips. Those at the Fermi level are averaged over about 0.1 eV, so beside a steep edge they take in its tail.", "The rest of the states lies in shells that aren't named, such as most elements' outer s, or in no orbital, as between the atoms. Most metals' empty p shells aren't projected on, so their neighbours' counts and shares take in part of that weight.", "The empty d shell of Sr is projected on for the shares, and not for the counts.", "The d shell of Sr is wide enough to take in part of the neighbours' states, so its weight at the Fermi level can be too high.", "These states are calculated without spin–orbit coupling, which would split Ir 5d.", "The remaining notes are on the crystal's structure and ground state.", "Without a U, r²SCAN can turn an insulating oxide or halide with moments into a metal.", "The magnetic orders were compared without spin–orbit coupling, which is strong on Ru and Ir, and can change which is lowest.", "r²SCAN can give a metal moments that are too large, or that the real one lacks, and can choose the wrong order."], "caution": "The crystal's structure or ground state is in some doubt; see the notes after the results.", "values": {"filled_shells": {"Ru 4d": {"electrons_per_atom": 5.8, "centre_eV": -4.61, "lower_mark_eV": -7.6, "upper_mark_eV": -1.0}, "Ir 5d": {"electrons_per_atom": 6.8, "centre_eV": -3.62, "lower_mark_eV": -7.2, "upper_mark_eV": -0.4}, "O 2p": {"electrons_per_atom": 5.1, "centre_eV": -3.95, "lower_mark_eV": -6.7, "upper_mark_eV": -1.8}}, "states_at_the_fermi_level_per_eV_per_atom": 0.042, "mean_states_per_eV_per_atom_in_ranges_from_the_fermi_level": {"−1.5 to 0 eV": 0.42, "−0.3 to 0 eV": 0.19, "0 to 0.3 eV": 0.21, "0 to 1.5 eV": 0.13}, "shares_at_the_fermi_level_percent": {"Ir 5d": 57, "O 2p": 31, "Ru 4d": 5, "Sr 4d": 4, "the rest": 3}, "states_at_the_fermi_level_per_eV_per_atom_of_its_element": {"Sr 4d": 0.005, "Ru 4d": 0.06, "Ir 5d": 0.23, "O 2p": 0.023}}, "structure": {"cell": {"a": 5.47, "c": 25.885}, "sites": [["Sr", "4e", 0, 0, 0.1755], ["Sr", "4e", 0, 0, 0.3247], ["Sr", "4f", 0, 0.5, 0.0744], ["Sr", "4f", 0, 0.5, 0.5744], ["Ru", "2a", 0, 0, 0], ["Ir", "2b", 0, 0, 0.5], ["Ir", "2c", 0, 0.5, 0.25], ["Ir", "2d", 0, 0.5, 0.75], ["O", "4e", 0, 0, 0.0794], ["O", "4e", 0, 0, 0.4195], ["O", "4f", 0, 0.5, 0.1702], ["O", "4f", 0, 0.5, 0.6703], ["O", "8g", 0.193, 0.193, 0.25], ["O", "8g", 0.2033, 0.2895, 0]], "relaxed_in": "r²SCAN", "starting_structure": "a guess, made by putting other elements into another crystal's structure, and relaxing or resizing it with learned potentials"}, "ground_state": {"method": "r²SCAN", "program": "our DFT code", "energy_above_hull_meV_per_atom": 3, "magnetic_order": "antiferromagnetic", "kind_of_order_is_decided_in_this_method": false}, "notes_on_the_results": {"notes": ["Within 1.5 eV of the Fermi level the density of states, per eV and atom and averaged over about 0.1 eV, is highest (0.84) at −0.45 eV. It stays above half of that from −0.88 to −0.28 eV. Unaveraged, it is under 0.002, as in a gap or a very light band, from about +0.58 to +1.32 eV.", "The remaining notes are on the crystal's structure and ground state.", "The magnetic order is undecided, since the lowest states are too close to rank with confidence.", "In its magnetic order, a distortion shifts atoms by up to 0.01 Å, which is averaged out in the structure that is given.", "Spin–orbit coupling takes the ground state's density of states at the Fermi level from 0.04 to 0.19 per eV per atom."]}, "run_times": {"this_property": ["Our DFT code, r²SCAN single point with density of states, 2 runs (56 atoms, 84 k-points, 360-point k-mesh for the density of states, spin-polarised): 25 to 30 min each on 16 vCPUs (AMD EPYC).", "Of these, the runs added for the analysis of the shells (methods run: r²SCAN) used 6.7 vCPU-hours.", "Of these, the runs added for the analysis of the Fermi level (methods run: r²SCAN) used 7.9 vCPU-hours.", "A calculation may also rest on runs that weren't added for it."]}}